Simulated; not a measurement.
{"series": "Paramagnetic pairs with Ga on a site of Zr in monoclinic ZrO₂, at the charge -1", "what_changes": "its partner (a small v is a vacancy)", "about": "These values are gathered from the members' own records, and the series may have further members that aren't given here. A pair of members is compared in the methods that have both. The methods disagree on it if two put it in opposite orders, each by more than any stated margin, and it's otherwise too close to tell if one is within that margin. Signs are counted likewise. A percentage is null where the mean size is within the margin. Agreement between methods doesn't show that they're right.", "quantities": [{"quantity": "the principal hyperfine coupling of ¹⁷O, for the shell and along the axis where it's largest in HSE06, in MHz", "methods_and_checks": ["These are calculated by DFT in VASP, in HSE06, a dielectric-dependent PBE0, r²SCAN and PBEsol, all at HSE06's static structure, with no spin–orbit coupling. Even in the hybrids, a small isotropic part can be off by tens of per cent or more for that reason, as each record's tests on radicals show. Each cell has one k-point. For the same spin density a coupling goes as 1/S. Against measured couplings, HSE06's median error in size was 7% for nuclei other than transition-metal guests' own, which passed our check, and 39% for those, which missed it: d³ and d⁵ ions were too small, and the d⁷ and d⁸ ions of Co, Ni and Cu too large."], "members": [{"member": "Al_Zr, S = 1/2", "note": "a small coupling of Zr is rough; never the lowest charge", "HSE06": -292.0, "DD-PBE0": -283.0, "r²SCAN": -324.0, "PBEsol": -221.0}, {"member": "Cl_O, S = 1/2", "note": "on site 2 of O's 2 kinds (3 Zr at a mean 2.09 Å in the crystal); a small coupling of Zr is rough; the PAW file's error in its metal's a is large; never the lowest charge", "HSE06": -12.0, "DD-PBE0": -11.8, "r²SCAN": -15.6, "PBEsol": -9.04}, {"member": "F_O, S = 1/2", "note": "on site 2 of O's 2 kinds (3 Zr at a mean 2.09 Å in the crystal); a small coupling of Zr is rough; never the lowest charge", "HSE06": -98.2, "DD-PBE0": -96.6, "r²SCAN": -95.0, "PBEsol": -81.9}, {"member": "F_i, S = 1/2", "note": "a small coupling of Zr is rough; never the lowest charge", "HSE06": -256.0, "DD-PBE0": -247.0, "r²SCAN": -279.0, "PBEsol": -204.0}, {"member": "Ga_Zr, S = 1/2", "note": "a small coupling of Zr is rough; never the lowest charge", "HSE06": -295.0, "DD-PBE0": -285.0, "r²SCAN": -322.0, "PBEsol": -216.0}, {"member": "La_Zr, S = 1/2", "note": "a small coupling of Zr is rough; never the lowest charge", "HSE06": -238.0, "DD-PBE0": -231.0, "r²SCAN": -254.0, "PBEsol": -194.0}, {"member": "N_O, S = 1/2", "note": "on site 2 of O's 2 kinds (3 Zr at a mean 2.09 Å in the crystal); a small coupling of Zr is rough; never the lowest charge", "HSE06": -22.4, "DD-PBE0": -22.6, "r²SCAN": -26.2, "PBEsol": -24.6}, {"member": "Nb_Zr, S = 1/2", "note": "a small coupling of Zr is rough; the PAW file's error in its metal's a is large", "HSE06": 9.38, "DD-PBE0": 9.15, "r²SCAN": 6.38, "PBEsol": 8.43}, {"member": "Sc_Zr, S = 1/2", "note": "a small coupling of Zr is rough; never the lowest charge", "HSE06": -310.0, "DD-PBE0": -303.0, "r²SCAN": -343.0, "PBEsol": -217.0}, {"member": "Ta_Zr, S = 1/2", "note": "a small coupling of Zr is rough; the PAW file's error in its metal's a is large", "HSE06": 8.09, "DD-PBE0": 7.93, "r²SCAN": 4.62, "PBEsol": 7.1}, {"member": "Y_Zr, S = 1/2", "note": "a small coupling of Zr is rough; never the lowest charge", "HSE06": -223.0, "DD-PBE0": -215.0, "r²SCAN": -238.0, "PBEsol": -177.0}], "agreement": {"margin": 1.0, "all methods": {"on_each_member's_sign": {"agree": 11, "disagree": 0}, "on_each_pair's_order": {"agree": 52, "disagree": 2, "too_close_to_tell": 1}}, "DD-PBE0 against HSE06": {"on_each_member's_sign": {"agree": 11, "disagree": 0}, "on_each_pair's_order": {"agree": 55, "disagree": 0}, "mean_difference": 4.66, "mean_absolute_difference_as_percent_of_the_mean_size": 3.0, "mean_absolute_difference_in_changes_between_members_as_percent_of_their_mean_size": 3.2}, "r²SCAN against HSE06": {"on_each_member's_sign": {"agree": 11, "disagree": 0}, "on_each_pair's_order": {"agree": 54, "disagree": 1}, "mean_difference": -14.2, "mean_absolute_difference_as_percent_of_the_mean_size": 9.2, "mean_absolute_difference_in_changes_between_members_as_percent_of_their_mean_size": 9.8}, "PBEsol against HSE06": {"on_each_member's_sign": {"agree": 11, "disagree": 0}, "on_each_pair's_order": {"agree": 52, "disagree": 2, "too_close_to_tell": 1}, "mean_difference": 36.4, "mean_absolute_difference_as_percent_of_the_mean_size": 23.2, "mean_absolute_difference_in_changes_between_members_as_percent_of_their_mean_size": 26.8}}}, {"quantity": "the principal hyperfine coupling of ⁹¹Zr, for the shell and along the axis where it's largest in HSE06, in MHz", "methods_and_checks": ["These are calculated by DFT in VASP, in HSE06, a dielectric-dependent PBE0, r²SCAN and PBEsol, all at HSE06's static structure, with no spin–orbit coupling. Even in the hybrids, a small isotropic part can be off by tens of per cent or more for that reason, as each record's tests on radicals show. Each cell has one k-point. For the same spin density a coupling goes as 1/S. Against measured couplings, HSE06's median error in size was 7% for nuclei other than transition-metal guests' own, which passed our check, and 39% for those, which missed it: d³ and d⁵ ions were too small, and the d⁷ and d⁸ ions of Co, Ni and Cu too large."], "members": [{"member": "Al_Zr, S = 1/2", "note": "a small coupling of Zr is rough; never the lowest charge", "HSE06": 8.78, "DD-PBE0": 8.22, "r²SCAN": 8.41, "PBEsol": 6.51}, {"member": "Cl_O, S = 1/2", "note": "on site 2 of O's 2 kinds (3 Zr at a mean 2.09 Å in the crystal); a small coupling of Zr is rough; the PAW file's error in its metal's a is large; never the lowest charge", "HSE06": 78.2, "DD-PBE0": 82.1, "r²SCAN": 60.0, "PBEsol": 47.4}, {"member": "F_O, S = 1/2", "note": "on site 2 of O's 2 kinds (3 Zr at a mean 2.09 Å in the crystal); a small coupling of Zr is rough; never the lowest charge", "HSE06": 5.75, "DD-PBE0": 6.17, "r²SCAN": 6.15, "PBEsol": 7.16}, {"member": "F_i, S = 1/2", "note": "a small coupling of Zr is rough; never the lowest charge", "HSE06": 14.8, "DD-PBE0": 13.7, "r²SCAN": 13.1, "PBEsol": 11.1}, {"member": "Ga_Zr, S = 1/2", "note": "a small coupling of Zr is rough; never the lowest charge", "HSE06": 4.17, "DD-PBE0": 3.98, "r²SCAN": 4.36, "PBEsol": 2.6}, {"member": "La_Zr, S = 1/2", "note": "a small coupling of Zr is rough; never the lowest charge", "HSE06": 15.5, "DD-PBE0": 14.3, "r²SCAN": 13.5, "PBEsol": 10.9}, {"member": "N_O, S = 1/2", "note": "on site 2 of O's 2 kinds (3 Zr at a mean 2.09 Å in the crystal); a small coupling of Zr is rough; never the lowest charge", "HSE06": 17.1, "DD-PBE0": 16.5, "r²SCAN": 18.3, "PBEsol": 14.8}, {"member": "Nb_Zr, S = 1/2", "note": "a small coupling of Zr is rough; the PAW file's error in its metal's a is large", "HSE06": -12.8, "DD-PBE0": -12.9, "r²SCAN": -11.0, "PBEsol": -13.7}, {"member": "Sc_Zr, S = 1/2", "note": "a small coupling of Zr is rough; never the lowest charge", "HSE06": 11.1, "DD-PBE0": 10.5, "r²SCAN": 11.1, "PBEsol": 9.3}, {"member": "Ta_Zr, S = 1/2", "note": "a small coupling of Zr is rough; the PAW file's error in its metal's a is large", "HSE06": 15.7, "DD-PBE0": 18.3, "PBEsol": 20.0}, {"member": "Y_Zr, S = 1/2", "note": "a small coupling of Zr is rough; never the lowest charge", "HSE06": 15.3, "DD-PBE0": 14.1, "r²SCAN": 12.7, "PBEsol": 11.4}]}]}